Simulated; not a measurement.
{"formula": "Sc3Ru3AlGe2", "space_group": "P-62m", "property": "orbital make-up of the electronic states", "method": {"name": "r²SCAN, with Löwdin's projections of the states", "program": "our DFT code", "known_error": "In our tests on 61 crystals, our DFT code and VASP agreed within 0.05 eV on a centre and 1 point on a share nine times in ten, but another choice of orbitals often changes a share by 10 to 60% of itself, and typically moves a centre by 0.1 eV, or by 0.3 for an early metal's d and 0.7 for a metal's p."}, "notes": ["Our DFT code projects the states on free atoms' orbitals, made orthogonal by Löwdin's method, and our own script averages over energy, so counts and shares are approximate.", "A shell's centre is the mean energy of the middle 80% of its filled states, over all its element's atoms, and its marks are the means around their 10% and 90% points. Its count includes its share of the bonds, so a formally empty shell has one too.", "Energies are from the Fermi level, and states are counted down to −12 eV, or −17 for Sc 3d, Al 3p, Ge 4s and Ge 4p. A shell may have gaps between its marks, so its centre is a mean and needn't be a level. Weight in a distant band can pull a mark far out, and the centre too.", "Densities of states are of both spins, and are converged to about 5%, except beside narrow peaks and in dips. Those at the Fermi level are averaged over about 0.1 eV, so beside a steep edge they take in its tail.", "The rest of the states lies in shells that aren't named, such as most elements' outer s, or in no orbital, as between the atoms. Most metals' empty p shells aren't projected on, so their neighbours' counts and shares take in part of that weight.", "The d shell of Sc is wide enough to take in part of the neighbours' states, so its weight in the filled states and at the Fermi level can be too high."], "structure": {"cell": {"a": 7.021, "c": 3.381}, "sites": [["Sc", "3f", 0.3966, 0, 0], ["Ru", "3g", 0.7405, 0, 0.5], ["Al", "1a", 0, 0, 0], ["Ge", "2d", "1/3", "2/3", 0.5]], "relaxed_in": "r²SCAN", "starting_structure": "a guess, made by putting other elements into another crystal's structure, and relaxing or resizing it with learned potentials"}, "values": {"filled_shells": {"Sc 3d": {"electrons_per_atom": 1.9, "centre_eV": -1.95, "lower_mark_eV": -5.6, "upper_mark_eV": -0.3}, "Ru 4d": {"electrons_per_atom": 7.5, "centre_eV": -1.98, "lower_mark_eV": -3.8, "upper_mark_eV": -0.7}, "Al 3p": {"electrons_per_atom": 2.2, "centre_eV": -2.71, "lower_mark_eV": -4.8, "upper_mark_eV": -0.5}, "Ge 4s": {"electrons_per_atom": 1.4, "centre_eV": -8.94, "lower_mark_eV": -9.8, "upper_mark_eV": -5.9}, "Ge 4p": {"electrons_per_atom": 3.1, "centre_eV": -2.8, "lower_mark_eV": -4.5, "upper_mark_eV": -0.6}}, "states_at_the_fermi_level_per_eV_per_atom": 0.4, "mean_states_per_eV_per_atom_in_ranges_from_the_fermi_level": {"−1.5 to 0 eV": 0.97, "−0.3 to 0 eV": 0.62, "0 to 0.3 eV": 0.23, "0 to 1.5 eV": 0.4}, "shares_at_the_fermi_level_percent": {"Ru 4d": 34, "Sc 3d": 33, "Ge 4p": 16, "Al 3p": 8, "the rest": 8}, "states_at_the_fermi_level_per_eV_per_atom_of_its_element": {"Sc 3d": 0.41, "Ru 4d": 0.41, "Al 3p": 0.3, "Ge 4s": 0.005, "Ge 4p": 0.3}}, "ground_state": {"method": "r²SCAN", "program": "our DFT code", "energy_above_hull_meV_per_atom": 0, "magnetic_order": "none"}, "notes_on_the_results": {"notes": ["Within 1.5 eV of the Fermi level the density of states, per eV and atom and averaged over about 0.1 eV, is highest (1.51) at −1.25 eV. It stays above half of that from −2.03 to −0.73 eV, which reaches beyond those 1.5 eV. Within 1.5 eV of the Fermi level it is lowest (0.15) at +0.40 eV."]}, "run_times": {"this_property": ["Our DFT code, r²SCAN single point with density of states (9 atoms, 396 k-points, 2,299-point k-mesh for the density of states): 28 s on 16 vCPUs (AMD EPYC)."]}}